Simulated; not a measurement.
{"material": "Cmcm Ta₃N₅(110) on P6₃/mmc AgCoO₂(0001)", "family": "junctions of semiconductors and insulators", "design": {"substrate": "AgCoO2", "film": "Ta3N5", "fit": 1}, "method": "One abrupt interface between two stoichiometric slabs in vacuum, at 0 K, with the film strained to the substrate. Indices are on the axes of each space group's standard setting. Each crystal was relaxed beforehand in r²SCAN+rVV10 in VASP. The learned potential PET-MAD ranked its faces and endings, and with D3 chose the arrangement, and but for magnetic metals and some other magnets set the film's thinning and inner displacements and each slab's far face, which DFT holds as they are. r²SCAN+rVV10 in our DFT code (PAW, 480 eV, dipole correction) relaxed up to 6 Å on each side of the interface, and the same atoms of each slab alone, for up to three pairs of endings. The values are those of the pair with the highest work of separation less the cost of its two cuts, which is the potential's less what the bare slabs gain in DFT. Band edges are those of the unstrained bulk crystals in HSE06, plus any spin–orbit shift from r²SCAN in VASP, lined up by the atoms' potentials in each slab's middle, and followed to the interface along any field there.", "check_against_measurements": {"summary": "The valence offsets were compared with published measurements on 103 pairs, whatever face was measured, and the conduction offsets on 40, many of them derived from measured gaps. They were 0.91 and 0.93 eV off (root mean square). Half of the valence offsets were within 0.38 eV, but 19 missed by over 1 eV, and the worst by 3.9 eV. Sorted afterwards, those with a face that is said to be made neutral by a partly filled plane, or with a warning of a field, did no better than predicting no change, and those with a gap of over 6 eV were about 1.2 eV off. The work and the dipole are unchecked. About a fifth of the library was added after this comparison: most of its magnets, ordered alloys and semimetals, every crystal of over 24 atoms, and those with Pr, Nd or a noble gas.", "properties": {"valence offset": {"bar": "missed, with a mean error in a change of 0.92 eV, against a bar of 0.35 and 1.76 for predicting no change", "least_change_taken_as_resolved": "0.95 eV"}, "conduction offset": {"bar": "missed, with a mean error in a change of 0.70 eV, against a bar of 0.35 and 1.42 for predicting no change", "least_change_taken_as_resolved": "0.95 eV"}}}, "known_limit": "Our DFT code often warns that a k-mesh, which is shifted off Γ, lacks the crystal's symmetry. For 107 bulk crystals with that warning, the HSE06 gaps were within 0.1 eV of VASP's. Its effect on the slabs is untested.", "warnings": ["Nothing tests how far the two crystals would react in time, or whether this interface could be grown. Other faces, endings or oxygen contents can give very different values."], "caution": "Some of these results are doubtful; see the notes after them.", "substrate": {"formula": "AgCoO2", "space_group": "P6_3/mmc", "lattice_lengths_A": [2.853, 2.853, 12.242], "face": "(0001)", "cells_in_the_ending": 2, "outer_planes_before_relaxing": "Ag, O₂ at 2.1 Å", "on_the_relaxed_bare_face": "each element's outermost atom lies at a depth of 0.0 Å for Ag, 1.8 Å for O and 2.7 Å for Co", "hse06_gap_eV": 2.8, "r2scan_rvv10_gap_without_spin_orbit_coupling_eV": 1.12, "spin_orbit_coupling_included": true, "bare_ionisation_energy_eV": 5.84, "bare_electron_affinity_eV": 3.04}, "film": {"formula": "Ta3N5", "space_group": "Cmcm", "lattice_lengths_A": [3.874, 10.24, 10.272], "face": "(110)", "cells_in_the_ending": 1, "outer_planes_before_relaxing": "N₃, Ta₃ at 0.6 Å, N₂ at 0.9 Å, N₂ at 1.3 Å", "on_the_relaxed_bare_face": "each element's outermost atom lies at a depth of 0.0 Å for N and 0.6 Å for Ta", "note": "The lattice lengths are the unstrained crystal's, and the bare levels the strained film's.", "hse06_gap_eV": 2.24, "r2scan_rvv10_gap_without_spin_orbit_coupling_eV": 1.58, "spin_orbit_coupling_included": true, "bare_ionisation_energy_eV": 6.39, "bare_electron_affinity_eV": 4.16}, "fit": "1 cell of Ta₃N₅(110) on 8 of AgCoO₂(0001), with [1-10] along [1-210], in 56.4 Å² and 240 atoms; the film is strained by +4.2% and −3.8% in the plane and −0.6% along its normal", "values": {"valence_offset_eV": -0.85, "conduction_offset_eV": -1.41, "work_of_separation_J_per_m2": 1.23, "shortest_distance_across_A": 2.04, "interface_dipole_eV": -0.3, "alignment": "staggered (type II), with the lower conduction edge in Ta₃N₅ and the higher valence edge in AgCoO₂"}, "standard_errors": {"valence_offset_eV": 0.2, "conduction_offset_eV": 0.2, "interface_dipole_eV": 0.2}, "definitions": {"valence_offset_eV": "The film's valence edge less the substrate's.", "conduction_offset_eV": "The film's conduction edge less the substrate's.", "work_of_separation_J_per_m2": "The energy to part the interface into two relaxed slabs, with the film still strained.", "shortest_distance_across_A": "The shortest distance between an atom of the substrate and one of the film.", "interface_dipole_eV": "How far joining raises the film's levels against the substrate's, from where a common vacuum level puts them.", "standard_errors": "Rough allowances for tied endings, a field in a slab, charge in r²SCAN's bands or a semimetal's gap on the k-mesh. They aren't statistical, and leave out the method's own error."}, "search": ["the learned potential PET-MAD, with D3's dispersion, relaxed 32 placings, and has a work of separation of 1.44 J/m² for this one", "AgCoO₂(0001) is made neutral by a partly filled outer plane, and ends, before relaxing and in 2 cells of its face, in Ag, O₂ at 2.1 Å", "Ta₃N₅ ends, before relaxing and in one cell of its face, in N₃, Ta₃ at 0.6 Å, N₂ at 0.9 Å, N₂ at 1.3 Å"], "other_endings": [], "bonding": "shortest distance across 2.04 Å (N–Ag, the film's atom first); contacts within 1.17 times their covalent radii and 0.7 Å of both atoms' shortest: N–Ag 7.1 per nm² at 2.04–2.17 Å", "structure": {"cell_A": [[2.853, 4.941, 0.0], [-8.559, 4.941, 0.0], [0.0, 0.0, 64.0]], "symbols": "Ag O O Co Co O O Ag Ag O O Co Co O O Ag Ag O O Co Co O O Ag Ag O O Co Co O O Ag Ag O O Co Co O O Ag Ag O O Co Co O O Ag Ag O O Co Co O O Ag Ag O O Co Co O O Ag Ag O O Co Co O O Ag Ag O O Co Co O O Ag Ag O O Co Co O O Ag Ag O O Co Co O O Ag Ag O O Co Co O O Ag Ag O O Co Co O O Ag Ag O O Co Co O O Ag Ag O O Co Co O O Ag N N N Ta Ta Ta N N N N Ta Ta Ta N N N N N N Ta Ta Ta N N N N Ta Ta Ta N N N N N N Ta Ta Ta N N N N Ta Ta Ta N N N N N N Ta Ta Ta N N N N Ta Ta Ta N N N N N N Ta Ta Ta N N N N Ta Ta Ta N N N N N N Ta Ta Ta N N N N Ta Ta Ta N N N N N N Ta Ta Ta N N N N Ta Ta Ta N N N", "substrate_atoms": 128, "positions_from_the_learned_potential_A": [[-7.12, 5.61, 7.29], [-7.13, 4.15, 9.02], [-5.71, 6.56, 8.98], [-5.71, 4.94, 9.97], [-4.28, 7.42, 9.92], [-4.28, 5.78, 10.9], [-5.71, 8.22, 10.88], [-4.28, 5.76, 12.99], [-5.71, 8.24, 12.99], [-4.28, 5.76, 15.09], [-5.71, 8.24, 15.09], [-5.71, 4.94, 16.05], [-4.28, 7.41, 16.05], [-4.28, 9.06, 17.01], [-5.71, 6.59, 17.01], [-4.28, 9.06, 19.11], [-5.71, 6.59, 19.11], [-4.28, 9.06, 21.21], [-5.71, 6.59, 21.21], [-5.71, 4.94, 22.17], [-4.28, 7.41, 22.17], [-4.28, 5.76, 23.13], [-5.71, 8.24, 23.13], [-4.28, 5.76, 25.23], [-5.71, 8.24, 25.23], [-4.29, 5.76, 27.31], [-5.72, 8.24, 27.3], [-5.7, 4.95, 28.3], [-4.29, 7.42, 28.24], [-4.32, 9.04, 29.22], [-5.7, 6.62, 29.22], [-5.5, 8.39, 30.98], [-4.27, 5.61, 7.29], [-4.28, 4.15, 9.02], [-2.85, 6.56, 8.98], [-2.85, 4.94, 9.97], [-4.28, 2.48, 9.92], [-1.43, 5.78, 10.9], [-2.85, 8.22, 10.88], [-1.43, 5.76, 12.99], [-5.71, 3.29, 12.99], [-1.43, 5.76, 15.09], [-5.71, 3.29, 15.09], [-2.85, 4.94, 16.05], [-1.43, 7.41, 16.05], [-4.28, 4.12, 17.01], [-2.85, 6.59, 17.01], [-4.28, 4.12, 19.11], [-2.85, 6.59, 19.11], [-4.28, 4.12, 21.21], [-2.85, 6.59, 21.21], [-2.85, 4.94, 22.17], [-1.43, 7.41, 22.17], [-1.43, 5.76, 23.13], [-5.71, 3.29, 23.13], [-1.43, 5.76, 25.23], [-5.71, 3.29, 25.23], [-1.43, 5.78, 27.31], [-5.7, 3.31, 27.32], [-2.86, 4.94, 28.28], [-4.28, 2.5, 28.28], [-4.28, 4.14, 29.22], [-2.87, 6.6, 29.2], [-3.4, 6.35, 31.17], [1.43, 5.61, 7.29], [1.43, 4.15, 9.02], [-0.0, 1.62, 8.98], [-0.0, 0.0, 9.97], [1.43, 2.48, 9.92], [-7.13, 5.78, 10.9], [-0.0, 3.28, 10.88], [-7.13, 5.76, 12.99], [-0.0, 3.29, 12.99], [-7.13, 5.76, 15.09], [-0.0, 3.29, 15.09], [0.0, 0.0, 16.05], [-7.13, 7.41, 16.05], [1.43, 4.12, 17.01], [-0.0, 1.65, 17.01], [1.43, 4.12, 19.11], [-0.0, 1.65, 19.11], [1.43, 4.12, 21.21], [-0.0, 1.65, 21.21], [0.0, 0.0, 22.17], [-7.13, 7.41, 22.17], [-7.13, 5.76, 23.13], [-0.0, 3.29, 23.13], [-7.13, 5.76, 25.23], [-0.0, 3.29, 25.23], [-7.13, 5.78, 27.32], [-0.01, 3.29, 27.32], [2.84, 4.95, 28.25], [1.43, 2.48, 28.27], [1.44, 4.12, 29.21], [0.0, 1.65, 29.22], [0.18, 1.38, 31.26], [-1.42, 5.61, 7.29], [-1.43, 4.15, 9.02], [-0.0, 6.56, 8.98], [-0.0, 4.94, 9.97], [-1.43, 2.48, 9.92], [-1.43, 0.84, 10.9], [-2.85, 3.28, 10.88], [-1.43, 0.82, 12.99], [-2.85, 3.29, 12.99], [-1.43, 0.82, 15.09], [-2.85, 3.29, 15.09], [-0.0, 4.94, 16.05], [-1.43, 2.47, 16.05], [-1.43, 4.12, 17.01], [-0.0, 6.59, 17.01], [-1.43, 4.12, 19.11], [-0.0, 6.59, 19.11], [-1.43, 4.12, 21.21], [-0.0, 6.59, 21.21], [-0.0, 4.94, 22.17], [-1.43, 2.47, 22.17], [-1.43, 0.82, 23.13], [-2.85, 3.29, 23.13], [-1.43, 0.82, 25.23], [-2.85, 3.29, 25.23], [-1.42, 0.85, 27.31], [-2.85, 3.3, 27.33], [-0.01, 4.95, 28.25], [-1.43, 2.5, 28.29], [-1.42, 4.14, 29.21], [-2.86, 1.66, 29.2], [-0.39, 5.79, 31.06], [-6.48, 5.25, 56.71], [-3.45, 3.48, 56.7], [-0.32, 2.52, 56.43], [-4.53, 5.11, 56.16], [-1.59, 4.03, 55.94], [-6.93, 7.11, 55.95], [-4.8, 7.14, 55.84], [-2.62, 5.9, 55.93], [2.14, 4.2, 55.54], [-0.12, 5.47, 55.47], [-1.27, 7.06, 55.27], [-4.48, 8.92, 55.26], [-1.14, 1.11, 54.98], [-5.14, 4.06, 54.68], [-7.57, 6.23, 54.41], [-2.05, 3.04, 54.41], [-4.48, 8.71, 53.15], [-1.46, 6.95, 53.15], [-1.21, 0.97, 52.91], [-5.29, 3.81, 52.67], [-2.3, 2.85, 52.42], [-7.62, 5.93, 52.42], [-5.64, 5.75, 52.08], [-3.42, 4.48, 52.1], [1.33, 2.83, 51.87], [-0.91, 4.1, 51.83], [-2.04, 5.73, 51.55], [-5.25, 7.58, 51.56], [0.97, 4.76, 51.33], [-3.1, 7.61, 51.14], [-8.37, 4.85, 50.89], [-2.84, 1.66, 50.9], [-5.22, 7.44, 49.53], [-2.19, 5.68, 49.53], [0.92, 4.68, 49.28], [-3.15, 7.52, 49.1], [-0.14, 6.56, 48.87], [-5.49, 9.64, 48.87], [-6.36, 4.52, 48.56], [-4.13, 3.24, 48.59], [0.62, 1.59, 48.27], [-1.62, 2.86, 48.23], [-2.75, 4.49, 47.95], [-5.97, 6.35, 47.95], [0.26, 3.53, 47.72], [-3.81, 6.37, 47.54], [-6.23, 8.55, 47.29], [-0.7, 5.36, 47.3], [-5.94, 6.21, 45.93], [-2.91, 4.45, 45.93], [0.21, 3.44, 45.68], [-3.86, 6.28, 45.49], [-0.85, 5.32, 45.27], [-6.2, 8.4, 45.26], [-4.22, 8.22, 44.96], [-1.99, 6.95, 44.99], [-0.1, 0.35, 44.67], [-2.33, 1.63, 44.63], [-3.47, 3.25, 44.35], [-6.68, 5.11, 44.35], [-0.46, 2.29, 44.12], [-4.53, 5.13, 43.94], [-6.95, 7.32, 43.69], [-1.42, 4.13, 43.69], [-6.65, 4.97, 42.32], [-3.62, 3.21, 42.32], [-0.51, 2.2, 42.08], [-4.58, 5.05, 41.89], [-1.57, 4.08, 41.67], [-6.91, 7.16, 41.66], [-4.94, 6.99, 41.35], [-2.7, 5.71, 41.38], [2.04, 4.05, 41.06], [-0.2, 5.33, 41.03], [-1.33, 6.96, 40.75], [-4.54, 8.81, 40.75], [-1.17, 1.05, 40.52], [-5.24, 3.9, 40.34], [-7.66, 6.08, 40.09], [-2.13, 2.89, 40.09], [-4.51, 8.67, 38.72], [-1.48, 6.91, 38.72], [-1.22, 0.97, 38.48], [-5.29, 3.81, 38.29], [-2.28, 2.85, 38.06], [-7.63, 5.93, 38.06], [-5.65, 5.76, 37.79], [-3.43, 4.47, 37.83], [1.34, 2.82, 37.5], [-0.9, 4.09, 37.48], [-2.04, 5.71, 37.24], [-5.26, 7.58, 37.21], [0.99, 4.76, 36.98], [-3.08, 7.61, 36.69], [-8.4, 4.86, 36.41], [-0.04, 6.56, 36.47], [-5.28, 7.26, 35.18], [-2.31, 5.53, 35.21], [0.85, 4.54, 34.91], [-3.16, 7.47, 34.68], [-0.16, 6.46, 34.48], [-5.53, 9.55, 34.33], [-6.41, 4.45, 34.25], [-4.2, 3.03, 33.96], [0.52, 1.35, 33.38], [-1.6, 2.73, 34.07], [-2.71, 4.48, 33.71], [-5.89, 6.35, 33.65], [0.2, 3.46, 33.47], [-3.99, 6.03, 33.14], [-6.36, 8.28, 32.93], [-0.89, 5.02, 32.89]], "relaxed_positions_A": [[-7.12, 5.61, 7.29], [-7.13, 4.15, 9.02], [-5.71, 6.56, 8.98], [-5.71, 4.94, 9.97], [-4.28, 7.42, 9.92], [-4.28, 5.78, 10.9], [-5.71, 8.22, 10.88], [-4.28, 5.76, 12.99], [-5.71, 8.24, 12.99], [-4.28, 5.76, 15.09], [-5.71, 8.24, 15.09], [-5.71, 4.94, 16.05], [-4.28, 7.41, 16.05], [-4.28, 9.06, 17.01], [-5.71, 6.59, 17.01], [-4.28, 9.06, 19.11], [-5.71, 6.59, 19.11], [-4.28, 9.06, 21.21], [-5.71, 6.59, 21.21], [-5.71, 4.94, 22.17], [-4.28, 7.41, 22.17], [-4.28, 5.76, 23.13], [-5.71, 8.24, 23.13], [-4.28, 5.76, 25.23], [-5.71, 8.24, 25.23], [-4.29, 5.78, 27.33], [-5.71, 8.26, 27.32], [-5.69, 4.97, 28.33], [-4.28, 7.43, 28.27], [-4.31, 9.06, 29.26], [-5.69, 6.63, 29.26], [-5.47, 8.35, 30.99], [-4.27, 5.61, 7.29], [-4.28, 4.15, 9.02], [-2.85, 6.56, 8.98], [-2.85, 4.94, 9.97], [-4.28, 2.48, 9.92], [-1.43, 5.78, 10.9], [-2.85, 8.22, 10.88], [-1.43, 5.76, 12.99], [-5.71, 3.29, 12.99], [-1.43, 5.76, 15.09], [-5.71, 3.29, 15.09], [-2.85, 4.94, 16.05], [-1.43, 7.41, 16.05], [-4.28, 4.12, 17.01], [-2.85, 6.59, 17.01], [-4.28, 4.12, 19.11], [-2.85, 6.59, 19.11], [-4.28, 4.12, 21.21], [-2.85, 6.59, 21.21], [-2.85, 4.94, 22.17], [-1.43, 7.41, 22.17], [-1.43, 5.76, 23.13], [-5.71, 3.29, 23.13], [-1.43, 5.76, 25.23], [-5.71, 3.29, 25.23], [-1.42, 5.8, 27.32], [-5.69, 3.33, 27.34], [-2.84, 4.95, 28.29], [-4.27, 2.52, 28.3], [-4.26, 4.15, 29.24], [-2.86, 6.61, 29.22], [-3.45, 6.21, 31.15], [1.43, 5.61, 7.29], [1.43, 4.15, 9.02], [-0.0, 1.62, 8.98], [-0.0, 0.0, 9.97], [1.43, 2.48, 9.92], [-7.13, 5.78, 10.9], [-0.0, 3.28, 10.88], [-7.13, 5.76, 12.99], [0.0, 3.29, 12.99], [-7.13, 5.76, 15.09], [0.0, 3.29, 15.09], [0.0, 0.0, 16.05], [-7.13, 7.41, 16.05], [1.43, 4.12, 17.01], [0.0, 1.65, 17.01], [1.43, 4.12, 19.11], [0.0, 1.65, 19.11], [1.43, 4.12, 21.21], [0.0, 1.65, 21.21], [0.0, 0.0, 22.17], [-7.13, 7.41, 22.17], [-7.13, 5.76, 23.13], [0.0, 3.29, 23.13], [-7.13, 5.76, 25.23], [0.0, 3.29, 25.23], [-7.11, 5.78, 27.34], [0.01, 3.31, 27.33], [2.85, 4.96, 28.27], [1.44, 2.5, 28.29], [1.44, 4.15, 29.24], [0.01, 1.67, 29.24], [0.16, 1.34, 31.26], [-1.42, 5.61, 7.29], [-1.43, 4.15, 9.02], [-0.0, 6.56, 8.98], [-0.0, 4.94, 9.97], [-1.43, 2.48, 9.92], [-1.43, 0.84, 10.9], [-2.85, 3.28, 10.88], [-1.43, 0.82, 12.99], [-2.85, 3.29, 12.99], [-1.43, 0.82, 15.09], [-2.85, 3.29, 15.09], [0.0, 4.94, 16.05], [-1.43, 2.47, 16.05], [-1.43, 4.12, 17.01], [0.0, 6.59, 17.01], [-1.43, 4.12, 19.11], [0.0, 6.59, 19.11], [-1.43, 4.12, 21.21], [0.0, 6.59, 21.21], [0.0, 4.94, 22.17], [-1.43, 2.47, 22.17], [-1.43, 0.82, 23.13], [-2.85, 3.29, 23.13], [-1.43, 0.82, 25.23], [-2.85, 3.29, 25.23], [-1.41, 0.86, 27.32], [-2.84, 3.31, 27.34], [0.01, 4.96, 28.27], [-1.41, 2.52, 28.3], [-1.41, 4.16, 29.23], [-2.84, 1.68, 29.22], [-0.34, 5.77, 31.05], [-6.49, 5.23, 56.68], [-3.46, 3.46, 56.67], [-0.34, 2.5, 56.4], [-4.55, 5.09, 56.13], [-1.61, 4.01, 55.91], [-6.95, 7.09, 55.91], [-4.82, 7.12, 55.81], [-2.64, 5.87, 55.9], [2.12, 4.17, 55.51], [-0.13, 5.44, 55.44], [-1.29, 7.04, 55.24], [-4.49, 8.9, 55.23], [-1.16, 1.09, 54.94], [-5.16, 4.03, 54.65], [-7.59, 6.21, 54.38], [-2.06, 3.02, 54.38], [-4.5, 8.68, 53.12], [-1.48, 6.93, 53.12], [-1.23, 0.95, 52.87], [-5.31, 3.78, 52.64], [-2.31, 2.83, 52.39], [-7.63, 5.91, 52.39], [-5.66, 5.73, 52.04], [-3.44, 4.46, 52.07], [1.32, 2.8, 51.84], [-0.92, 4.08, 51.8], [-2.06, 5.7, 51.52], [-5.27, 7.56, 51.52], [0.96, 4.74, 51.29], [-3.11, 7.59, 51.11], [-8.39, 4.83, 50.86], [-2.86, 1.64, 50.87], [-5.24, 7.42, 49.5], [-2.21, 5.66, 49.5], [0.9, 4.66, 49.25], [-3.17, 7.5, 49.06], [-0.16, 6.54, 48.84], [-5.5, 9.62, 48.83], [-6.38, 4.5, 48.53], [-4.14, 3.22, 48.56], [0.6, 1.57, 48.24], [-1.64, 2.84, 48.2], [-2.77, 4.47, 47.92], [-5.98, 6.32, 47.92], [0.24, 3.5, 47.69], [-3.83, 6.35, 47.51], [-6.25, 8.53, 47.26], [-0.72, 5.34, 47.26], [-5.95, 6.18, 45.89], [-2.92, 4.42, 45.89], [0.19, 3.42, 45.65], [-3.88, 6.26, 45.46], [-0.87, 5.3, 45.24], [-6.22, 8.38, 45.23], [-4.24, 8.2, 44.92], [-2.0, 6.92, 44.95], [-0.11, 0.33, 44.63], [-2.35, 1.6, 44.6], [-3.48, 3.23, 44.32], [-6.7, 5.09, 44.32], [-0.47, 2.27, 44.09], [-4.54, 5.11, 43.9], [-6.96, 7.29, 43.66], [-1.44, 4.1, 43.66], [-6.67, 4.95, 42.29], [-3.64, 3.19, 42.29], [-0.53, 2.18, 42.05], [-4.6, 5.02, 41.86], [-1.58, 4.06, 41.63], [-6.93, 7.14, 41.63], [-4.95, 6.96, 41.32], [-2.72, 5.69, 41.35], [2.03, 4.03, 41.03], [-0.21, 5.31, 41.0], [-1.35, 6.93, 40.72], [-4.56, 8.79, 40.72], [-1.19, 1.03, 40.49], [-5.26, 3.87, 40.3], [-7.68, 6.06, 40.06], [-2.15, 2.87, 40.06], [-4.53, 8.65, 38.69], [-1.5, 6.89, 38.69], [-1.24, 0.94, 38.44], [-5.31, 3.79, 38.26], [-2.3, 2.82, 38.03], [-7.65, 5.9, 38.03], [-5.66, 5.73, 37.76], [-3.45, 4.44, 37.75], [1.31, 2.79, 37.46], [-0.92, 4.06, 37.46], [-2.06, 5.69, 37.18], [-5.27, 7.55, 37.17], [0.96, 4.73, 36.92], [-3.12, 7.55, 36.68], [-8.41, 4.81, 36.41], [-0.06, 6.53, 36.44], [-5.32, 7.28, 35.16], [-2.25, 5.52, 35.15], [0.83, 4.51, 34.89], [-3.18, 7.43, 34.63], [-0.21, 6.43, 34.43], [-5.55, 9.5, 34.32], [-6.42, 4.42, 34.24], [-4.22, 3.01, 33.93], [0.49, 1.32, 33.41], [-1.62, 2.71, 34.05], [-2.71, 4.45, 33.65], [-5.92, 6.32, 33.64], [0.18, 3.42, 33.42], [-3.99, 6.03, 33.16], [-6.38, 8.26, 32.91], [-0.9, 5.01, 32.86]], "largest_force_eV_per_A": 0.034}, "notes_on_the_results": {"warnings": ["Alone, the slab of AgCoO₂ has states deep in its gap, as a face that isn't fully reconstructed does. Its bare levels, the dipole and the work may therefore be far from a real surface's, and so may the line-up where the crystals hardly bond.", "In r²SCAN's narrower gaps the two crystals' bands overlap, so charge that passes between them may make the offsets too small.", "The joined cell has rearranged, moving an atom of Ag in AgCoO₂ by 1.8 Å, and another search could end elsewhere.", "Alone, the slab of AgCoO₂ has rearranged, moving an atom of Ag by 1.7 Å. Its bare levels are that slab's, and the work is measured against it."]}, "run_times": ["structure search with the learned potential PET-MAD and D3 (240 atoms): 769 s on 16 vCPUs (AMD EPYC).", "r²SCAN+rVV10 potentials and edges of a bulk crystal in our DFT code, 2 runs (8 to 16 atoms): 4 to 6 s each on 16 vCPUs (AMD EPYC).", "HSE06 band edges of a bulk crystal in our DFT code, 2 runs (8 to 16 atoms): 9 to 13 s each on 16 vCPUs (AMD EPYC).", "r²SCAN+rVV10 relaxation of a slab in our DFT code, 3 runs (112 to 240 atoms): 158 to 1,897 s each on 16 vCPUs (Intel Xeon).", "r²SCAN+rVV10 single point of a slab in our DFT code, 3 runs (112 to 240 atoms): 73 to 621 s each on 16 vCPUs (Intel Xeon)."]}